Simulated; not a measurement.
{"series": "added HX (3.1 per nm², or 4/5 for each (1×1) cell of the unreconstructed face), on α-quartz SiO₂(10-10) with 7.6 vicinal silanols per nm²", "what_changes": "the halogen X", "about": "These values are gathered from the members' own records, and the series may have further members that aren't given here. A pair of members is compared in the methods that have both. The methods disagree on it if two put it in opposite orders, each by more than any stated margin, and it's otherwise too close to tell if one is within that margin. Signs are counted likewise. A percentage is null where the mean size is within the margin. Agreement between methods doesn't show that they're right.", "quantities": [{"quantity": "the mean energy of HX(g) → HX(surface, split or whole), in eV", "methods_and_checks": ["r²SCAN+rVV10, on the lowest structures that a search on learned potentials and DFT's relaxations found. A mean or a change counts from the starting surface. RPBE, rev-vdW-DF2 and HSE06 are single points on the r²SCAN+rVV10 structures and lattice, and of those only rev-vdW-DF2 has dispersion. The cell keeps the untreated lattice, so a modified layer can be strained. Energies have no zero-point, thermal or spin–orbit terms, and none is a barrier. These values haven't been checked against measurements."], "members": [{"member": "F", "note": "The added atoms lie on the surface, and break none of its back bonds. Still whole: 0 of the 4 HF. Formed, and still on the surface: 4 H₂O.", "r²SCAN+rVV10": -0.86, "RPBE": -0.49, "rev-vdW-DF2": -0.74, "HSE06": -0.66}, {"member": "Cl", "note": "The added atoms lie on the surface, and break none of its back bonds. Still whole: 4 of the 4 HCl.", "r²SCAN+rVV10": -0.46, "RPBE": 0.0, "rev-vdW-DF2": -0.4, "HSE06": -0.2}], "agreement": {"margin": 0.03, "all methods": {"on_each_member's_sign": {"agree": 1, "disagree": 0, "too_close_to_tell": 1}, "on_each_pair's_order": {"agree": 1, "disagree": 0}}, "RPBE against r²SCAN+rVV10": {"on_each_member's_sign": {"agree": 1, "disagree": 0, "too_close_to_tell": 1}, "on_each_pair's_order": {"agree": 1, "disagree": 0}, "mean_difference": 0.415, "mean_absolute_difference_as_percent_of_the_mean_size": 62.9, "mean_absolute_difference_in_changes_between_members_as_percent_of_their_mean_size": 22.5}, "rev-vdW-DF2 against r²SCAN+rVV10": {"on_each_member's_sign": {"agree": 2, "disagree": 0}, "on_each_pair's_order": {"agree": 1, "disagree": 0}, "mean_difference": 0.09, "mean_absolute_difference_as_percent_of_the_mean_size": 13.6, "mean_absolute_difference_in_changes_between_members_as_percent_of_their_mean_size": 15.0}, "HSE06 against r²SCAN+rVV10": {"on_each_member's_sign": {"agree": 2, "disagree": 0}, "on_each_pair's_order": {"agree": 1, "disagree": 0}, "mean_difference": 0.23, "mean_absolute_difference_as_percent_of_the_mean_size": 34.8, "mean_absolute_difference_in_changes_between_members_as_percent_of_their_mean_size": 15.0}}}, {"quantity": "the rise of the vacuum level over the slab's inside, in eV", "methods_and_checks": ["r²SCAN+rVV10, on the lowest structures that a search on learned potentials and DFT's relaxations found. A mean or a change counts from the starting surface. RPBE, rev-vdW-DF2 and HSE06 are single points on the r²SCAN+rVV10 structures and lattice, and of those only rev-vdW-DF2 has dispersion. The cell keeps the untreated lattice, so a modified layer can be strained. Energies have no zero-point, thermal or spin–orbit terms, and none is a barrier. These values haven't been checked against measurements."], "members": [{"member": "F", "r²SCAN+rVV10": -0.33, "RPBE": -0.31, "rev-vdW-DF2": -0.33, "HSE06": -0.32}, {"member": "Cl", "r²SCAN+rVV10": 0.15, "RPBE": 0.18, "rev-vdW-DF2": 0.13, "HSE06": 0.14}], "agreement": {"margin": 0.03, "all methods": {"on_each_member's_sign": {"agree": 2, "disagree": 0}, "on_each_pair's_order": {"agree": 1, "disagree": 0}}, "RPBE against r²SCAN+rVV10": {"on_each_member's_sign": {"agree": 2, "disagree": 0}, "on_each_pair's_order": {"agree": 1, "disagree": 0}, "mean_difference": 0.025, "mean_absolute_difference_as_percent_of_the_mean_size": 10.4, "mean_absolute_difference_in_changes_between_members_as_percent_of_their_mean_size": 2.1}, "rev-vdW-DF2 against r²SCAN+rVV10": {"on_each_member's_sign": {"agree": 2, "disagree": 0}, "on_each_pair's_order": {"agree": 1, "disagree": 0}, "mean_difference": -0.01, "mean_absolute_difference_as_percent_of_the_mean_size": 4.2, "mean_absolute_difference_in_changes_between_members_as_percent_of_their_mean_size": 4.2}, "HSE06 against r²SCAN+rVV10": {"on_each_member's_sign": {"agree": 2, "disagree": 0}, "on_each_pair's_order": {"agree": 1, "disagree": 0}, "mean_difference": 0.0, "mean_absolute_difference_as_percent_of_the_mean_size": 4.2, "mean_absolute_difference_in_changes_between_members_as_percent_of_their_mean_size": 4.2}}}, {"quantity": "the energy to take off H₂O(g), in eV", "methods_and_checks": ["r²SCAN+rVV10. Each value is one local removal from the lowest structure that a search found, with ligands from within 5 Å. What stays behind was only relaxed, so a value is an upper bound, and can jump by several eV between members with the atom that was within reach and how well its hole heals. All the methods share those structures, so their agreement doesn't make such a jump a trend in etching. None has been checked against a measurement. RPBE, rev-vdW-DF2 and HSE06 are single points on the r²SCAN+rVV10 structures and lattice, and of those only rev-vdW-DF2 has dispersion. The cell keeps the untreated lattice, so a modified layer can be strained. Energies have no zero-point, thermal or spin–orbit terms, and none is a barrier."], "members": [{"member": "F", "note": "Bonds cut: none. It had 2 of its 2 ligands already.", "r²SCAN+rVV10": 0.64, "RPBE": 0.09, "rev-vdW-DF2": 0.53, "HSE06": 0.38}, {"member": "Cl", "note": "Bonds cut: 1 Si–O and 1 Cl–H. It had 1 of its 2 ligands, and took 1 from other atoms.", "r²SCAN+rVV10": 0.99, "RPBE": 0.61, "rev-vdW-DF2": 0.93, "HSE06": 0.8}], "agreement": {"margin": 0.03, "all methods": {"on_each_member's_sign": {"agree": 2, "disagree": 0}, "on_each_pair's_order": {"agree": 1, "disagree": 0}}, "RPBE against r²SCAN+rVV10": {"on_each_member's_sign": {"agree": 2, "disagree": 0}, "on_each_pair's_order": {"agree": 1, "disagree": 0}, "mean_difference": -0.465, "mean_absolute_difference_as_percent_of_the_mean_size": 57.1, "mean_absolute_difference_in_changes_between_members_as_percent_of_their_mean_size": 48.6}, "rev-vdW-DF2 against r²SCAN+rVV10": {"on_each_member's_sign": {"agree": 2, "disagree": 0}, "on_each_pair's_order": {"agree": 1, "disagree": 0}, "mean_difference": -0.085, "mean_absolute_difference_as_percent_of_the_mean_size": 10.4, "mean_absolute_difference_in_changes_between_members_as_percent_of_their_mean_size": 14.3}, "HSE06 against r²SCAN+rVV10": {"on_each_member's_sign": {"agree": 2, "disagree": 0}, "on_each_pair's_order": {"agree": 1, "disagree": 0}, "mean_difference": -0.225, "mean_absolute_difference_as_percent_of_the_mean_size": 27.6, "mean_absolute_difference_in_changes_between_members_as_percent_of_their_mean_size": 20.0}}}]}